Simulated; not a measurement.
{"series": "The cleavage of fcc Cu on (1 1 1), with H between sites", "what_changes": "the coverage", "about": "These values are gathered from the members' own records, and the series may have further members that aren't given here. A pair of members is compared in the methods that have both. The methods disagree on it if two put it in opposite orders, each by more than any stated margin, and it's otherwise too close to tell if one is within that margin. Signs are counted likewise. A percentage is null where the mean size is within the margin. Agreement between methods doesn't show that they're right.", "quantities": [{"quantity": "the change in the relaxed work of separation, in eV for each guest", "methods_and_checks": ["The work of separation is the energy to part the crystal at a cut, per unit area, and so is the sum of the two new faces' energies. The rigid one moves the two sides apart with no atom relaxed, and the traction is its slope with the opening. The relaxed work's change for each guest is the guest's energy on the new face less that in the crystal, which is the segregation energy in Rice and Wang's theory of embrittlement. A negative one weakens the crystal. The number of guests is fixed, as in a fast fracture, and every cell is neutral. r²SCAN relaxed a member in VASP 6.6.1 (a patched build), and any other functional is a single point on its structures, strained to its own lattice but for HSE06 and r²SCAN+rVV10. On the cases calculated so far, the main method passed its check against published measurements, most of them taken from abstracts or at second hand: against hydrogen's measured heats of adsorption on metals, less those of solution, the sign was right in 16 of 16. The size was off by 27% (0.19 eV) at the median of 16, and typically 1.3 times the measured one, and the order was right in 96% of the pairs whose measurements differ by over 30%."], "members": [{"member": "2.01 per nm²", "r2SCAN": -0.77, "PBEsol": -0.67, "RPBE": -0.64, "r2SCAN+rVV10": -0.76}, {"member": "4.52 per nm²", "r2SCAN": -0.79, "PBEsol": -0.7, "RPBE": -0.67, "r2SCAN+rVV10": -0.79}, {"member": "6.03 per nm²", "r2SCAN": -0.76, "PBEsol": -0.66, "RPBE": -0.63, "r2SCAN+rVV10": -0.75}, {"member": "9.04 per nm²", "r2SCAN": -0.75, "PBEsol": -0.66, "RPBE": -0.64, "r2SCAN+rVV10": -0.75}, {"member": "18.09 per nm²", "r2SCAN": -0.64, "PBEsol": -0.57, "RPBE": -0.55, "r2SCAN+rVV10": -0.63}, {"member": "36.17 per nm²", "note": "The guests by themselves part the crystal by 2.1 Å, so the work is only what is left of it. A work under about 0.02 J/m², or a traction under about 0.5 GPa, is within its error of zero.", "r2SCAN": -0.53, "PBEsol": -0.55, "RPBE": -0.43, "r2SCAN+rVV10": -0.57}], "agreement": {"margin": 0.03, "all methods": {"on_each_member's_sign": {"agree": 6, "disagree": 0}, "on_each_pair's_order": {"agree": 8, "disagree": 0, "too_close_to_tell": 7}}, "PBEsol against r2SCAN": {"on_each_member's_sign": {"agree": 6, "disagree": 0}, "on_each_pair's_order": {"agree": 9, "disagree": 0, "too_close_to_tell": 6}, "mean_difference": 0.0717, "mean_absolute_difference_as_percent_of_the_mean_size": 11.1, "mean_absolute_difference_in_changes_between_members_as_percent_of_their_mean_size": 40.6}, "RPBE against r2SCAN": {"on_each_member's_sign": {"agree": 6, "disagree": 0}, "on_each_pair's_order": {"agree": 9, "disagree": 0, "too_close_to_tell": 6}, "mean_difference": 0.113, "mean_absolute_difference_as_percent_of_the_mean_size": 16.0, "mean_absolute_difference_in_changes_between_members_as_percent_of_their_mean_size": 17.6}, "r2SCAN+rVV10 against r2SCAN": {"on_each_member's_sign": {"agree": 6, "disagree": 0}, "on_each_pair's_order": {"agree": 10, "disagree": 0, "too_close_to_tell": 5}, "mean_difference": -0.00167, "mean_absolute_difference_as_percent_of_the_mean_size": 1.7, "mean_absolute_difference_in_changes_between_members_as_percent_of_their_mean_size": 17.1}}}, {"quantity": "the change in the peak of the rigid traction, in per cent", "methods_and_checks": ["The work of separation is the energy to part the crystal at a cut, per unit area, and so is the sum of the two new faces' energies. The rigid one moves the two sides apart with no atom relaxed, and the traction is its slope with the opening. The relaxed work's change for each guest is the guest's energy on the new face less that in the crystal, which is the segregation energy in Rice and Wang's theory of embrittlement. A negative one weakens the crystal. The number of guests is fixed, as in a fast fracture, and every cell is neutral. r²SCAN relaxed a member in VASP 6.6.1 (a patched build), and any other functional is a single point on its structures, strained to its own lattice but for HSE06 and r²SCAN+rVV10. On the cases calculated so far, the main method passed its check against published measurements, most of them taken from abstracts or at second hand: against hydrogen's measured heats of adsorption on metals, less those of solution, the sign was right in 16 of 16. The size was off by 27% (0.19 eV) at the median of 16, and typically 1.3 times the measured one, and the order was right in 96% of the pairs whose measurements differ by over 30%."], "members": [{"member": "2.01 per nm²", "r2SCAN": -5.0, "PBEsol": -3.4, "RPBE": -3.6, "r2SCAN+rVV10": -4.4}, {"member": "4.52 per nm²", "r2SCAN": -11.6, "PBEsol": -9.1, "RPBE": -9.6, "r2SCAN+rVV10": -10.8}, {"member": "6.03 per nm²", "r2SCAN": -12.8, "PBEsol": -10.5, "RPBE": -10.1, "r2SCAN+rVV10": -12.6}, {"member": "9.04 per nm²", "r2SCAN": -22.8, "PBEsol": -17.6, "RPBE": -17.9, "r2SCAN+rVV10": -21.5}, {"member": "18.09 per nm²", "r2SCAN": -27.6, "PBEsol": -24.1, "RPBE": -20.1, "r2SCAN+rVV10": -26.7}, {"member": "36.17 per nm²", "note": "The guests by themselves part the crystal by 2.1 Å, so the work is only what is left of it. A work under about 0.02 J/m², or a traction under about 0.5 GPa, is within its error of zero.", "r2SCAN": -95.9, "PBEsol": -97.9, "RPBE": -102.2, "r2SCAN+rVV10": -91.1}], "agreement": {"margin": 1.0, "all methods": {"on_each_member's_sign": {"agree": 6, "disagree": 0}, "on_each_pair's_order": {"agree": 14, "disagree": 0, "too_close_to_tell": 1}}, "PBEsol against r2SCAN": {"on_each_member's_sign": {"agree": 6, "disagree": 0}, "on_each_pair's_order": {"agree": 15, "disagree": 0}, "mean_difference": 2.18, "mean_absolute_difference_as_percent_of_the_mean_size": 9.7, "mean_absolute_difference_in_changes_between_members_as_percent_of_their_mean_size": 8.2}, "RPBE against r2SCAN": {"on_each_member's_sign": {"agree": 6, "disagree": 0}, "on_each_pair's_order": {"agree": 14, "disagree": 0, "too_close_to_tell": 1}, "mean_difference": 2.03, "mean_absolute_difference_as_percent_of_the_mean_size": 14.1, "mean_absolute_difference_in_changes_between_members_as_percent_of_their_mean_size": 15.6}, "r2SCAN+rVV10 against r2SCAN": {"on_each_member's_sign": {"agree": 6, "disagree": 0}, "on_each_pair's_order": {"agree": 15, "disagree": 0}, "mean_difference": 1.43, "mean_absolute_difference_as_percent_of_the_mean_size": 4.9, "mean_absolute_difference_in_changes_between_members_as_percent_of_their_mean_size": 4.9}}}]}